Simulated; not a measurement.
{"material": "Fm-3m PbS(111) on Pmn2₁ Cu₃PSe₄(010)", "family": "junctions of semiconductors and insulators", "design": {"substrate": "Cu3PSe4", "film": "PbS", "fit": 1}, "method": "One abrupt interface between two stoichiometric slabs in vacuum, at 0 K, with the film strained to the substrate. Indices are on the axes of each space group's standard setting. Each crystal was relaxed beforehand in r²SCAN+rVV10 in VASP. The learned potential PET-MAD ranked its faces and endings, and with D3 chose the arrangement, and but for magnetic metals and some other magnets set the film's thinning and inner displacements and each slab's far face, which DFT holds as they are. r²SCAN+rVV10 in our DFT code (PAW, 480 eV, dipole correction) relaxed up to 6 Å on each side of the interface, and the same atoms of each slab alone, for up to three pairs of endings. The values are those of the pair with the highest work of separation less the cost of its two cuts, which is the potential's less what the bare slabs gain in DFT. Band edges are those of the unstrained bulk crystals in HSE06, plus any spin–orbit shift, lined up by the atoms' potentials in each slab's middle, and followed to the interface along any field there. The spin–orbit shifts of PbS are HSE06's own, on that build. They're how far the whole zone's edges move, against the mean potential, when the coupling is turned on. The spin–orbit shifts of Cu₃PSe₄ are from r²SCAN in VASP.", "check_against_measurements": {"summary": "The valence offsets were compared with published measurements on 103 pairs, whatever face was measured, and the conduction offsets on 40, many of them derived from measured gaps. They were 0.91 and 0.93 eV off (root mean square). Half of the valence offsets were within 0.38 eV, but 19 missed by over 1 eV, and the worst by 3.9 eV. Sorted afterwards, those with a face that is said to be made neutral by a partly filled plane, or with a warning of a field, did no better than predicting no change, and those with a gap of over 6 eV were about 1.2 eV off. The work and the dipole are unchecked. About a fifth of the library was added after this comparison: most of its magnets, ordered alloys and semimetals, every crystal of over 24 atoms, and those with Pr, Nd or a noble gas.", "properties": {"valence offset": {"bar": "missed, with a mean error in a change of 0.92 eV, against a bar of 0.35 and 1.76 for predicting no change", "least_change_taken_as_resolved": "0.95 eV"}, "conduction offset": {"bar": "missed, with a mean error in a change of 0.70 eV, against a bar of 0.35 and 1.42 for predicting no change", "least_change_taken_as_resolved": "0.95 eV"}}}, "known_limit": "Our DFT code often warns that a k-mesh, which is shifted off Γ, lacks the crystal's symmetry. For 107 bulk crystals with that warning, the HSE06 gaps were within 0.1 eV of VASP's. Its effect on the slabs is untested.", "warnings": ["Nothing tests how far the two crystals would react in time, or whether this interface could be grown. Other faces, endings or oxygen contents can give very different values."], "caution": "Some of these results are doubtful; see the notes after them.", "substrate": {"formula": "Cu3PSe4", "space_group": "Pmn2_1", "lattice_lengths_A": [7.638, 6.639, 6.357], "face": "(010)", "cells_in_the_ending": 1, "outer_planes_before_relaxing": "Cu₂Se₂, CuPSe₂ at 1.2 Å", "on_the_relaxed_bare_face": "each element's outermost atom lies at a depth of 0.0 Å for Se, 0.9 Å for Cu and 1.1 Å for P", "hse06_gap_eV": 1.07, "r2scan_rvv10_gap_without_spin_orbit_coupling_eV": 0.37, "spin_orbit_coupling_included": true, "bare_ionisation_energy_eV": 5.28, "bare_electron_affinity_eV": 4.21}, "film": {"formula": "PbS", "space_group": "Fm-3m", "lattice_lengths_A": [5.944, 5.944, 5.944], "face": "(111)", "cells_in_the_ending": 2, "outer_planes_before_relaxing": "Pb, S₂ at 1.7 Å", "on_the_relaxed_bare_face": "each element's outermost atom lies at a depth of 0.0 Å for Pb and 1.3 Å for S", "note": "The lattice lengths are the unstrained crystal's, and the bare levels the strained film's.", "hse06_gap_eV": 0.3, "r2scan_rvv10_gap_without_spin_orbit_coupling_eV": 0.59, "spin_orbit_coupling_included": true, "bare_ionisation_energy_eV": 4.12, "bare_electron_affinity_eV": 3.81}, "fit": "6 cells of PbS(111) on 2 of Cu₃PSe₄(010), with [1-21] along [100], in 97.1 Å² and 212 atoms; the film is strained by +4.9% and +0.8% in the plane and −3.3% along its normal", "values": {"valence_offset_eV": 0.82, "conduction_offset_eV": 0.05, "work_of_separation_J_per_m2": 0.27, "shortest_distance_across_A": 3.1, "interface_dipole_eV": -0.34, "alignment": "between types I and II, as the two conduction edges are nearly level"}, "standard_errors": {"valence_offset_eV": 0.2, "conduction_offset_eV": 0.2, "interface_dipole_eV": 0.2}, "definitions": {"valence_offset_eV": "The film's valence edge less the substrate's.", "conduction_offset_eV": "The film's conduction edge less the substrate's.", "work_of_separation_J_per_m2": "The energy to part the interface into two relaxed slabs, with the film still strained.", "shortest_distance_across_A": "The shortest distance between an atom of the substrate and one of the film.", "interface_dipole_eV": "How far joining raises the film's levels against the substrate's, from where a common vacuum level puts them.", "standard_errors": "Rough allowances for tied endings, a field in a slab, charge in r²SCAN's bands or a semimetal's gap on the k-mesh. They aren't statistical, and leave out the method's own error."}, "search": ["the learned potential PET-MAD, with D3's dispersion, relaxed 32 placings, and has a work of separation of 0.31 J/m² for this one", "Cu₃PSe₄ ends, before relaxing and in one cell of its face, in Cu₂Se₂, CuPSe₂ at 1.2 Å", "PbS(111) is made neutral by a partly filled outer plane, and ends, before relaxing and in 2 cells of its face, in Pb, S₂ at 1.7 Å"], "other_endings": [], "bonding": "shortest distance across 3.10 Å (Pb–Se, the film's atom first); contacts within 1.17 times their covalent radii and 0.7 Å of both atoms' shortest: Pb–Se 1.0 per nm² at 3.10 Å", "structure": {"cell_A": [[0.0, 7.638, 0.0], [-12.713, 0.0, 0.0], [0.0, 0.0, 64.0]], "symbols": "Se Se Cu Cu Se P Cu Se Se Cu P Se Cu Cu Se Se Se Se Cu Cu Se P Cu Se Se Cu P Se Cu Cu Se Se Se Se Cu Cu Se P Cu Se Se Cu P Se Cu Cu Se Se Se Se Cu Cu Se P Cu Se Se Cu P Se Cu Cu Se Se Se Se Cu Cu Se P Cu Se Se Cu P Se Cu Cu Se Se Se Se Cu Cu Se P Cu Se Se Cu P Se Cu Cu Se Se Se Se Cu Cu Se P Cu Se Se Cu P Se Cu Cu Se Se Se Se Cu Cu Se P Cu Se Se Cu P Se Cu Cu Se Se Pb S S Pb Pb S S Pb Pb S S Pb Pb S S Pb Pb S S Pb Pb S S Pb Pb S S Pb Pb S S Pb Pb S S Pb Pb S S Pb Pb S S Pb Pb S S Pb Pb S S Pb Pb S S Pb Pb S S Pb Pb S S Pb Pb S S Pb Pb S S Pb Pb S S Pb Pb S S Pb Pb S S Pb", "substrate_atoms": 128, "positions_from_the_learned_potential_A": [[-0.66, 2.01, 7.2], [-0.67, 5.64, 7.21], [-2.76, 1.85, 8.13], [-2.77, 5.79, 8.13], [-4.04, 3.82, 8.1], [-6.31, 3.83, 8.33], [-6.6, 0.01, 8.49], [-4.06, 7.64, 8.69], [-0.75, 3.82, 10.47], [-3.15, 3.82, 10.35], [-3.16, 0.0, 10.75], [-0.9, 7.64, 10.78], [-6.27, 1.96, 11.68], [-6.27, 5.67, 11.68], [-3.9, 1.86, 11.77], [-3.9, 5.78, 11.77], [-0.72, 1.96, 13.93], [-0.72, 5.68, 13.93], [-3.09, 1.87, 14.03], [-3.09, 5.76, 14.03], [-4.07, 3.82, 14.98], [-6.34, 3.82, 15.02], [-6.36, 0.0, 15.15], [-3.96, 0.0, 15.21], [-0.78, 3.82, 17.13], [-3.18, 3.82, 17.19], [-3.16, 0.0, 17.32], [-0.89, 0.0, 17.37], [-6.26, 1.94, 18.31], [-6.26, 5.69, 18.31], [-3.9, 1.86, 18.41], [-3.9, 5.78, 18.41], [-0.72, 1.96, 20.57], [-0.72, 5.68, 20.57], [-3.09, 1.87, 20.67], [-3.09, 5.76, 20.67], [-4.07, 3.82, 21.61], [-6.34, 3.82, 21.66], [-6.36, 0.0, 21.79], [-3.96, 0.0, 21.85], [-0.78, 3.82, 23.77], [-3.18, 3.82, 23.83], [-3.16, 0.0, 23.96], [-0.89, 0.0, 24.01], [-6.26, 1.94, 24.95], [-6.26, 5.69, 24.95], [-3.9, 1.86, 25.05], [-3.9, 5.78, 25.05], [-0.71, 1.91, 27.23], [-0.71, 5.74, 27.22], [-3.08, 1.86, 27.3], [-3.08, 5.77, 27.3], [-4.07, 3.82, 28.22], [-6.34, 3.82, 28.19], [-6.3, 7.62, 28.68], [-3.91, 7.63, 28.52], [-0.9, 3.84, 30.27], [-3.44, 3.93, 30.53], [-3.13, 0.01, 30.64], [-0.87, 7.63, 30.96], [-6.07, 1.95, 30.95], [-5.92, 5.6, 30.96], [-3.89, 1.87, 31.72], [-3.83, 5.89, 31.87], [-7.02, 2.01, 7.2], [-7.03, 5.64, 7.21], [-9.12, 1.85, 8.13], [-9.13, 5.79, 8.13], [-10.4, 3.82, 8.1], [-12.67, 3.83, 8.33], [-0.24, 0.01, 8.49], [-10.41, 7.64, 8.69], [-7.11, 3.82, 10.47], [-9.51, 3.82, 10.35], [-9.52, 0.0, 10.75], [-7.25, 7.64, 10.78], [-12.63, 1.96, 11.68], [-12.63, 5.67, 11.68], [-10.26, 1.86, 11.77], [-10.26, 5.78, 11.77], [-7.08, 1.96, 13.93], [-7.08, 5.68, 13.93], [-9.44, 1.87, 14.03], [-9.44, 5.76, 14.03], [-10.43, 3.82, 14.98], [-12.69, 3.82, 15.02], [-12.71, 0.0, 15.15], [-10.31, 0.0, 15.21], [-7.14, 3.82, 17.13], [-9.53, 3.82, 17.19], [-9.51, 0.0, 17.32], [-7.25, 0.0, 17.37], [-12.62, 1.94, 18.31], [-12.62, 5.69, 18.31], [-10.26, 1.86, 18.41], [-10.26, 5.78, 18.41], [-7.08, 1.96, 20.57], [-7.08, 5.68, 20.57], [-9.44, 1.87, 20.67], [-9.44, 5.76, 20.67], [-10.43, 3.82, 21.61], [-12.69, 3.82, 21.66], [-12.71, 0.0, 21.79], [-10.31, 0.0, 21.85], [-7.14, 3.82, 23.77], [-9.53, 3.82, 23.83], [-9.51, 0.0, 23.96], [-7.25, 0.0, 24.01], [-12.62, 1.94, 24.95], [-12.62, 5.69, 24.95], [-10.26, 1.86, 25.05], [-10.26, 5.78, 25.05], [-7.05, 1.9, 27.23], [-7.05, 5.73, 27.22], [-9.43, 1.84, 27.29], [-9.42, 5.76, 27.28], [-10.44, 3.81, 28.16], [-12.71, 3.82, 28.19], [-12.66, 7.63, 28.72], [-10.27, 7.61, 28.47], [-7.24, 3.83, 30.26], [-9.72, 3.9, 30.43], [-9.46, 7.62, 30.58], [-7.21, 7.58, 30.91], [-12.38, 1.96, 30.85], [-12.32, 5.66, 30.89], [-10.21, 1.85, 31.63], [-10.21, 5.84, 31.76], [-1.92, 6.56, 56.8], [-12.52, 5.38, 55.48], [-1.93, 1.07, 55.31], [-12.52, 0.04, 53.71], [-1.92, 3.82, 53.71], [-1.93, 6.17, 52.03], [-12.52, 2.64, 52.09], [-1.92, 1.19, 50.38], [-12.52, 5.01, 50.38], [-12.52, 7.55, 48.72], [-1.92, 3.73, 48.72], [-12.52, 2.46, 47.06], [-1.92, 6.28, 47.06], [-1.92, 1.19, 45.4], [-12.52, 5.01, 45.4], [-1.92, 3.73, 43.74], [-12.52, 7.55, 43.74], [-12.52, 2.46, 42.08], [-1.92, 6.28, 42.08], [-12.52, 5.01, 40.42], [-1.92, 1.19, 40.42], [-1.94, 3.82, 38.83], [-12.53, 7.36, 38.73], [-1.92, 6.21, 37.05], [-12.54, 2.35, 37.14], [-12.56, 4.73, 35.48], [-1.9, 1.25, 35.54], [-1.86, 3.4, 33.98], [-6.16, 6.56, 56.8], [-4.04, 5.38, 55.48], [-6.17, 1.07, 55.31], [-4.05, 0.04, 53.71], [-6.16, 3.82, 53.71], [-6.16, 6.17, 52.03], [-4.04, 2.64, 52.09], [-6.16, 1.19, 50.38], [-4.04, 5.01, 50.38], [-4.04, 7.55, 48.72], [-6.16, 3.73, 48.72], [-4.04, 2.46, 47.06], [-6.16, 6.28, 47.06], [-6.16, 1.19, 45.4], [-4.04, 5.01, 45.4], [-6.16, 3.73, 43.74], [-4.04, 7.55, 43.74], [-4.04, 2.46, 42.08], [-6.16, 6.28, 42.08], [-4.04, 5.01, 40.42], [-6.16, 1.19, 40.42], [-6.14, 3.83, 38.82], [-4.05, 7.4, 38.78], [-6.16, 6.22, 37.07], [-4.04, 2.32, 37.06], [-4.03, 4.57, 35.26], [-6.18, 1.24, 35.52], [-6.18, 3.39, 33.98], [-10.39, 6.56, 56.8], [-8.28, 5.38, 55.48], [-10.41, 1.07, 55.31], [-8.29, 0.04, 53.71], [-10.39, 3.82, 53.71], [-10.4, 6.17, 52.03], [-8.28, 2.64, 52.09], [-10.4, 1.19, 50.38], [-8.28, 5.01, 50.38], [-8.28, 7.55, 48.72], [-10.4, 3.73, 48.72], [-8.28, 2.46, 47.06], [-10.4, 6.28, 47.06], [-10.4, 1.19, 45.4], [-8.28, 5.01, 45.4], [-10.4, 3.73, 43.74], [-8.28, 7.55, 43.74], [-8.28, 2.46, 42.08], [-10.4, 6.28, 42.08], [-8.28, 5.01, 40.42], [-10.4, 1.19, 40.42], [-10.4, 3.82, 38.84], [-8.25, 7.37, 38.75], [-10.4, 6.24, 37.08], [-8.25, 2.34, 37.12], [-8.21, 4.68, 35.42], [-10.4, 1.29, 35.62], [-10.41, 3.53, 34.2]], "relaxed_positions_A": [[-0.66, 2.01, 7.2], [-0.67, 5.64, 7.21], [-2.76, 1.85, 8.13], [-2.77, 5.79, 8.13], [-4.04, 3.82, 8.1], [-6.31, 3.83, 8.33], [-6.6, 0.01, 8.49], [-4.06, 7.64, 8.69], [-0.75, 3.82, 10.47], [-3.15, 3.82, 10.35], [-3.16, 0.0, 10.75], [-0.9, 7.64, 10.78], [-6.27, 1.96, 11.68], [-6.27, 5.67, 11.68], [-3.9, 1.86, 11.77], [-3.9, 5.78, 11.77], [-0.72, 1.96, 13.93], [-0.72, 5.68, 13.93], [-3.09, 1.87, 14.03], [-3.09, 5.76, 14.03], [-4.07, 3.82, 14.98], [-6.34, 3.82, 15.02], [-6.36, 0.0, 15.15], [-3.96, 0.0, 15.21], [-0.78, 3.82, 17.13], [-3.18, 3.82, 17.19], [-3.16, 0.0, 17.32], [-0.89, 0.0, 17.37], [-6.26, 1.94, 18.31], [-6.26, 5.69, 18.31], [-3.9, 1.86, 18.41], [-3.9, 5.78, 18.41], [-0.72, 1.96, 20.57], [-0.72, 5.68, 20.57], [-3.09, 1.87, 20.67], [-3.09, 5.76, 20.67], [-4.07, 3.82, 21.61], [-6.34, 3.82, 21.66], [-6.36, 0.0, 21.79], [-3.96, 0.0, 21.85], [-0.78, 3.82, 23.77], [-3.18, 3.82, 23.83], [-3.16, 0.0, 23.96], [-0.89, 0.0, 24.01], [-6.26, 1.94, 24.95], [-6.26, 5.69, 24.95], [-3.9, 1.86, 25.05], [-3.9, 5.78, 25.05], [-0.7, 1.92, 27.23], [-0.7, 5.73, 27.23], [-3.07, 1.87, 27.31], [-3.07, 5.76, 27.3], [-4.05, 3.82, 28.25], [-6.33, 3.82, 28.23], [-6.32, 7.63, 28.62], [-3.92, 7.63, 28.49], [-0.89, 3.83, 30.33], [-3.38, 3.91, 30.57], [-3.16, 0.01, 30.63], [-0.88, 7.65, 30.88], [-6.08, 1.92, 31.03], [-5.94, 5.62, 31.04], [-3.89, 1.86, 31.74], [-3.81, 5.87, 31.87], [-7.02, 2.01, 7.2], [-7.03, 5.64, 7.21], [-9.12, 1.85, 8.13], [-9.13, 5.79, 8.13], [-10.4, 3.82, 8.1], [-12.67, 3.83, 8.33], [-0.24, 0.01, 8.49], [-10.41, 7.64, 8.69], [-7.11, 3.82, 10.47], [-9.51, 3.82, 10.35], [-9.52, 0.0, 10.75], [-7.25, 7.64, 10.78], [-12.63, 1.96, 11.68], [-12.63, 5.67, 11.68], [-10.26, 1.86, 11.77], [-10.26, 5.78, 11.77], [-7.08, 1.96, 13.93], [-7.08, 5.68, 13.93], [-9.44, 1.87, 14.03], [-9.44, 5.76, 14.03], [-10.43, 3.82, 14.98], [-12.69, 3.82, 15.02], [-12.71, 0.0, 15.15], [-10.31, 0.0, 15.21], [-7.14, 3.82, 17.13], [-9.53, 3.82, 17.19], [-9.51, 0.0, 17.32], [-7.25, 0.0, 17.37], [-12.62, 1.94, 18.31], [-12.62, 5.69, 18.31], [-10.26, 1.86, 18.41], [-10.26, 5.78, 18.41], [-7.08, 1.96, 20.57], [-7.08, 5.68, 20.57], [-9.44, 1.87, 20.67], [-9.44, 5.76, 20.67], [-10.43, 3.82, 21.61], [-12.69, 3.82, 21.66], [-12.71, 0.0, 21.79], [-10.31, 0.0, 21.85], [-7.14, 3.82, 23.77], [-9.53, 3.82, 23.83], [-9.51, 0.0, 23.96], [-7.25, 0.0, 24.01], [-12.62, 1.94, 24.95], [-12.62, 5.69, 24.95], [-10.26, 1.86, 25.05], [-10.26, 5.78, 25.05], [-7.05, 1.91, 27.22], [-7.05, 5.72, 27.22], [-9.42, 1.85, 27.3], [-9.41, 5.74, 27.29], [-10.42, 3.8, 28.19], [-12.7, 3.83, 28.25], [-12.69, 7.65, 28.65], [-10.3, 7.61, 28.44], [-7.22, 3.82, 30.31], [-9.65, 3.85, 30.45], [-9.5, 7.6, 30.56], [-7.23, 7.57, 30.84], [-12.36, 1.97, 30.96], [-12.36, 5.68, 30.98], [-10.17, 1.83, 31.66], [-10.19, 5.8, 31.75], [-1.92, 6.57, 56.79], [-12.52, 5.38, 55.47], [-1.93, 1.08, 55.3], [-12.53, 0.04, 53.7], [-1.92, 3.82, 53.7], [-1.93, 6.18, 52.01], [-12.52, 2.64, 52.08], [-1.93, 1.19, 50.37], [-12.52, 5.01, 50.37], [-12.52, 7.56, 48.71], [-1.93, 3.74, 48.71], [-12.52, 2.46, 47.05], [-1.93, 6.28, 47.05], [-1.93, 1.19, 45.39], [-12.52, 5.01, 45.39], [-1.93, 3.74, 43.73], [-12.52, 7.56, 43.73], [-12.52, 2.46, 42.07], [-1.93, 6.28, 42.07], [-12.52, 5.01, 40.41], [-1.93, 1.19, 40.41], [-1.96, 3.84, 38.78], [-12.53, 7.38, 38.71], [-1.93, 6.18, 37.1], [-12.55, 2.32, 37.15], [-12.56, 4.76, 35.49], [-1.88, 1.26, 35.49], [-1.83, 3.44, 34.03], [-6.16, 6.57, 56.79], [-4.04, 5.38, 55.47], [-6.17, 1.08, 55.3], [-4.05, 0.04, 53.7], [-6.16, 3.82, 53.7], [-6.17, 6.18, 52.01], [-4.04, 2.64, 52.08], [-6.16, 1.19, 50.37], [-4.05, 5.01, 50.37], [-4.05, 7.56, 48.71], [-6.16, 3.74, 48.71], [-4.05, 2.46, 47.05], [-6.16, 6.28, 47.05], [-6.16, 1.19, 45.39], [-4.05, 5.01, 45.39], [-6.16, 3.74, 43.73], [-4.05, 7.56, 43.73], [-4.05, 2.46, 42.07], [-6.16, 6.28, 42.07], [-4.05, 5.01, 40.41], [-6.16, 1.19, 40.41], [-6.14, 3.85, 38.76], [-4.06, 7.42, 38.73], [-6.16, 6.18, 37.11], [-4.04, 2.3, 37.04], [-4.03, 4.61, 35.23], [-6.19, 1.26, 35.47], [-6.2, 3.43, 34.01], [-10.39, 6.57, 56.79], [-8.28, 5.38, 55.47], [-10.41, 1.08, 55.3], [-8.29, 0.04, 53.7], [-10.4, 3.82, 53.7], [-10.4, 6.18, 52.01], [-8.28, 2.64, 52.08], [-10.4, 1.19, 50.37], [-8.28, 5.01, 50.37], [-8.28, 7.56, 48.71], [-10.4, 3.74, 48.71], [-8.28, 2.46, 47.05], [-10.4, 6.28, 47.05], [-10.4, 1.19, 45.39], [-8.28, 5.01, 45.39], [-10.4, 3.74, 43.73], [-8.28, 7.56, 43.73], [-8.28, 2.46, 42.07], [-10.4, 6.28, 42.07], [-8.28, 5.01, 40.41], [-10.4, 1.19, 40.41], [-10.39, 3.85, 38.79], [-8.25, 7.39, 38.71], [-10.41, 6.22, 37.13], [-8.26, 2.32, 37.11], [-8.25, 4.71, 35.38], [-10.42, 1.31, 35.58], [-10.45, 3.56, 34.22]], "largest_force_eV_per_A": 0.025}, "notes_on_the_results": {"warnings": ["PbS's bare levels, and so the dipole, are those of its partly filled plane, and may be far from a real surface's. So may the line-up, where the crystals hardly bond.", "Spin–orbit coupling may close or invert PbS's gap, so its edges may be out by a few tenths of an eV.", "In r²SCAN's narrower gaps the two crystals' bands overlap, so charge that passes between them may make the offsets too small.", "The comparison with measurements had no search of the whole zone, and took every spin–orbit shift from r²SCAN, so it doesn't test how the edges of PbS are found here."]}, "run_times": ["structure search with the learned potential PET-MAD and D3 (212 atoms): 448 s on 16 vCPUs (AMD EPYC).", "r²SCAN+rVV10 potentials and edges of a bulk crystal in our DFT code, 2 runs (2 to 16 atoms): 5 to 9 s each on 16 vCPUs (AMD EPYC).", "HSE06 band edges of a bulk crystal in our DFT code, 2 runs (2 to 16 atoms): 8 to 11 s each on 16 vCPUs (AMD EPYC).", "r²SCAN+rVV10 relaxation of a slab in our DFT code, 3 runs (84 to 212 atoms): 150 to 1,512 s each on 16 vCPUs (AMD EPYC, Intel Xeon).", "r²SCAN+rVV10 single point of a slab in our DFT code (212 atoms): 376 s on 60 vCPUs (Intel Xeon).", "r²SCAN+rVV10 single point of a slab in our DFT code, 2 runs (84 to 128 atoms): 121 to 263 s each on 16 vCPUs (Intel Xeon).", "HSE06 band edges of Cu₃PSe₄, at listed points and over the zone, in our DFT code (16 atoms): 16 s on 16 vCPUs (AMD EPYC).", "HSE06 band edges of PbS, at listed points and over the zone, in our DFT code (2 atoms): 9 s on 16 vCPUs (AMD EPYC).", "HSE06 band edges of PbS over the zone, without and with spin–orbit coupling, each started from r²SCAN, in our DFT code (2 atoms): 54 s on 16 vCPUs (Intel Xeon)."]}